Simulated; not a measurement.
{"formula": "ScNiGa4", "space_group": "Cmcm", "property": "Bader charges", "method": {"name": "r²SCAN, with Bader's analysis of the density", "program": "our DFT code", "known_error": "In our tests on over 100 crystals, our DFT code's and VASP's mean charges of an element differed by 0.01 e in the median, and by about 0.3 e at most, in perchlorates, where our DFT code's match a calculation with all the electrons."}, "notes": ["Sites are numbered by element in the order of the structure's list, and are given only where an element's atoms differ by 0.05 e or more.", "A Bader charge is not an oxidation state: in a salt it's usually smaller, and in an alloy it also counts how the atoms share the space.", "Our own script averages the atoms' charges, and gives any maximum of the density on a bond between two like atoms of a non-metal or metalloid to those atoms.", "Electrons between the atoms, as in an electride, count as an atom's unless the density has a maximum there."], "structure": {"cell": {"a": 3.962, "b": 14.636, "c": 6.529}, "sites": [["Sc", "4c", 0, 0.376, 0.25], ["Ni", "4c", 0, 0.7247, 0.25], ["Ga", "4a", 0, 0, 0], ["Ga", "4c", 0, 0.5655, 0.25], ["Ga", "8f", 0, 0.1831, 0.0491]], "relaxed_in": "r²SCAN", "starting_structure": "a guess, made by putting other elements into another crystal's structure, and relaxing or resizing it with learned potentials"}, "values": {"mean_charges_e": {"Sc": 1.53, "Ni": -0.81, "Ga": -0.18}, "charges_of_unlike_sites_e": {"Ga1": -0.33, "Ga2": -0.21, "Ga3": -0.09}, "mean_basin_volumes_Å3": {"Sc": 11.8, "Ni": 14.5, "Ga": 17.1}}, "ground_state": {"method": "r²SCAN", "program": "our DFT code", "energy_above_hull_meV_per_atom": 25, "magnetic_order": "none"}, "run_times": {"this_property": ["Our DFT code, r²SCAN single point with Bader charges (12 atoms, 480 k-points): 19 s on 16 vCPUs (AMD EPYC)."]}}